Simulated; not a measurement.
{"formula": "Li6IrO6", "space_group": "R-3", "property": "orbital make-up of the electronic states", "method": {"name": "r²SCAN, with Löwdin's projections of the states", "program": "our DFT code", "known_error": "In our tests on 61 crystals, our DFT code and VASP agreed within 0.05 eV on a centre and 1 point on a share nine times in ten, but another choice of orbitals often changes a share by 10 to 60% of itself, and typically moves a centre by 0.1 eV, or by 0.3 for an early metal's d and 0.7 for a metal's p."}, "notes": ["Our DFT code projects the states on free atoms' orbitals, made orthogonal by Löwdin's method, and our own script averages over energy, so counts and shares are approximate.", "A shell's centre is the mean energy of the middle 80% of its filled states, over all its element's atoms, and its marks are the means around their 10% and 90% points. Its count includes its share of the bonds, so a formally empty shell has one too.", "What a shell has below the lowest energy that is counted, as in the 2s bands of N, O and F, is left out, so its count can be short.", "Energies are from the valence-band top, and states are counted down to −12 eV. A shell may have gaps between its marks, so its centre is a mean and needn't be a level. Weight in a distant band can pull a mark far out, and the centre too.", "The shares of the highest filled and the lowest empty state are means over any states that are degenerate with them. Those within 0.3 eV can differ, since a flatter band nearby can outweigh that state.", "The rest of the states lies in shells that aren't named, such as most elements' outer s, or in no orbital, as between the atoms. Most metals' empty p shells aren't projected on, so their neighbours' counts and shares take in part of that weight.", "These states are calculated without spin–orbit coupling, which would split Ir 5d.", "The remaining notes are on the crystal's structure and ground state.", "With spin–orbit coupling a gap in r²SCAN is usually too narrow, so it needn't be nearer the real one than the gap without.", "The magnetic orders were compared without spin–orbit coupling, which is strong on Ir, and can change which is lowest.", "r²SCAN can choose the wrong magnetic order, or give one to a crystal that really has none."], "caution": "The crystal's structure or ground state is in some doubt; see the notes after the results.", "values": {"filled_shells": {"Ir 5d": {"electrons_per_atom": 6.0, "centre_eV": -5.02, "lower_mark_eV": -6.3, "upper_mark_eV": -0.2}, "O 2p": {"electrons_per_atom": 5.1, "centre_eV": -2.6, "lower_mark_eV": -5.7, "upper_mark_eV": -0.8}}, "shares_within_0.3_eV_of_the_valence_band_top_percent": {"O 2p": 62, "Ir 5d": 34, "the rest": 4}, "shares_within_0.3_eV_of_the_conduction_band_bottom_percent": {"Ir 5d": 50, "O 2p": 46, "the rest": 5}, "shares_of_the_highest_filled_state_percent": {"O 2p": 64, "Ir 5d": 33, "the rest": 3}, "shares_of_the_lowest_empty_state_percent": {"Ir 5d": 51, "O 2p": 41, "the rest": 7}}, "structure": {"cell": {"a": 7.778, "c": 6.895}, "sites": [["Li", "18f", 0.0383, 0.2639, 0.6771], ["Ir", "3a", 0, 0, 0], ["O", "18f", 0.0554, 0.2243, 0.1642]], "relaxed_in": "r²SCAN", "starting_structure": "a guess, made by putting other elements into another crystal's structure, and relaxing or resizing it with learned potentials"}, "ground_state": {"method": "r²SCAN", "program": "our DFT code", "energy_above_hull_meV_per_atom": 0, "magnetic_order": "antiferromagnetic"}, "notes_on_the_results": {"notes": ["The remaining notes are on the crystal's structure and ground state.", "Without a U, the gap in r²SCAN of a compound with moments on an open d shell can be several times too narrow."]}, "run_times": {"this_property": ["Our DFT code, r²SCAN single point with density of states (26 atoms, 4×4×4 k-mesh, 9×9×9 k-mesh for the density of states, spin-polarised): 25 s on 16 vCPUs (AMD EPYC)."]}}